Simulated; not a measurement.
{"series": "Selective deposition: MoO₂(acac)₂ [bis(acetylacetonato)dioxomolybdenum] on a layer of SiMe₂(NMe₂)₂ [bis(dimethylamino)dimethylsilane] on each surface", "what_changes": "the surface", "about": "These values are gathered from the members' own records, and the series may have further members that aren't given here. A pair of members is compared in the methods that have both. The methods disagree on it if two put it in opposite orders, each by more than any stated margin, and it's otherwise too close to tell if one is within that margin. Signs are counted likewise. A percentage is null where the mean size is within the margin. Agreement between methods doesn't show that they're right.", "quantities": [{"quantity": "the whole precursor's adsorption energy on the full layer, in eV", "methods_and_checks": ["Plane-wave PAW DFT on slabs in the DFT code. Learned potentials proposed the structures, r²SCAN+rVV10 converged them, and any other method is a single point on those. Energies have no zero-point terms. Each member has the fastest of its searched reactions, by transition-state theory at 250 °C and 10 Pa, so the sort can change along the series. A product can fall back until its by-product leaves, or until a further step uses it up, which is assumed to take a second. An H atom that splits off an arriving molecule on a metal is assumed not to return. The layer is one packing in a small periodic cell, on an ideal slab, and a missing molecule repeats in every cell. A real layer has a range of gaps, and boundaries and dirt, and can spread aside to make room. A co-reactant can also change it, as by hydrolysing a silane's remaining ligands. So these numbers don't say whether a real film grows. No barrier in a layer has been checked against a measurement. Forty cases on layers were searched again, from another seed and with twice the effort. In r²SCAN+rVV10, 76 bound states moved by 0.06 eV on average (5% of the binding), and three were lower by 0.2 to 0.9 eV. 126 reactions' tops moved by 0.15 eV (13% of their mean distance from the gas's level): 12 were lower by 0.2 to 1.3 eV, and 14 higher by 0.2 to 1.0. So the fastest rate at 250 °C moved over a hundredfold on 17 of 75 faces. Both searches share their potentials and their rules for sites, and can miss the same path. These are calculated steps on ideal slabs, and no forecast of whether or where a film grows, even where the methods agree. A rule that we built on such steps called 22 of 50 published cases of selective deposition rightly (44%), where always saying “no selectivity” gets 25."], "members": [{"member": "bare Mo(110)", "note": "It binds more strongly beyond a barrier to its entry. It's held by a transfer of charge, with no bond, and so this depends on its coverage.", "r²SCAN+rVV10": -1.22, "rev-vdW-DF2": -1.04, "optB88-vdW": -1.37}, {"member": "bare W(110)", "r²SCAN+rVV10": -2.66, "rev-vdW-DF2": -1.87, "optB88-vdW": -2.13}]}, {"quantity": "the energy of the fastest reaction's top on the full layer, from the reactants, in eV", "methods_and_checks": ["Plane-wave PAW DFT on slabs in the DFT code. Learned potentials proposed the structures, r²SCAN+rVV10 converged them, and any other method is a single point on those. Energies have no zero-point terms. Each member has the fastest of its searched reactions, by transition-state theory at 250 °C and 10 Pa, so the sort can change along the series. A product can fall back until its by-product leaves, or until a further step uses it up, which is assumed to take a second. An H atom that splits off an arriving molecule on a metal is assumed not to return. The layer is one packing in a small periodic cell, on an ideal slab, and a missing molecule repeats in every cell. A real layer has a range of gaps, and boundaries and dirt, and can spread aside to make room. A co-reactant can also change it, as by hydrolysing a silane's remaining ligands. So these numbers don't say whether a real film grows. No barrier in a layer has been checked against a measurement. Forty cases on layers were searched again, from another seed and with twice the effort. In r²SCAN+rVV10, 76 bound states moved by 0.06 eV on average (5% of the binding), and three were lower by 0.2 to 0.9 eV. 126 reactions' tops moved by 0.15 eV (13% of their mean distance from the gas's level): 12 were lower by 0.2 to 1.3 eV, and 14 higher by 0.2 to 1.0. So the fastest rate at 250 °C moved over a hundredfold on 17 of 75 faces. Both searches share their potentials and their rules for sites, and can miss the same path. These are calculated steps on ideal slabs, and no forecast of whether or where a film grows, even where the methods agree. A rule that we built on such steps called 22 of 50 published cases of selective deposition rightly (44%), where always saying “no selectivity” gets 25."], "members": [{"member": "bare Mo(110)", "note": "MoO₂(acac)₂ → C₁₀H₁₃MoO₆* + H*, by C–H scission. Its product has a MoC₁₀H₁₃O₆ with no bond to the face or the layer. Whether that would stay wasn't calculated. Somewhere on its path inhibitors have moved across the face, with no barrier calculated for that.", "r²SCAN+rVV10": -0.18, "rev-vdW-DF2": -0.02, "optB88-vdW": -0.33}, {"member": "bare W(110)", "note": "MoO₂(acac)₂ → MoO(acac)₂* + O*. The single point of the reaction's top lies 0.17 eV below the run that made its structure, so the two are probably in different electronic states. Somewhere on its path inhibitors have moved across the face, with no barrier calculated for that.", "r²SCAN+rVV10": -2.47, "rev-vdW-DF2": -1.67, "optB88-vdW": -1.94}]}, {"quantity": "the whole precursor's adsorption energy on the layer with one molecule missing, in eV", "methods_and_checks": ["Plane-wave PAW DFT on slabs in the DFT code. Learned potentials proposed the structures, r²SCAN+rVV10 converged them, and any other method is a single point on those. Energies have no zero-point terms. Each member has the fastest of its searched reactions, by transition-state theory at 250 °C and 10 Pa, so the sort can change along the series. A product can fall back until its by-product leaves, or until a further step uses it up, which is assumed to take a second. An H atom that splits off an arriving molecule on a metal is assumed not to return. The layer is one packing in a small periodic cell, on an ideal slab, and a missing molecule repeats in every cell. A real layer has a range of gaps, and boundaries and dirt, and can spread aside to make room. A co-reactant can also change it, as by hydrolysing a silane's remaining ligands. So these numbers don't say whether a real film grows. No barrier in a layer has been checked against a measurement. Forty cases on layers were searched again, from another seed and with twice the effort. In r²SCAN+rVV10, 76 bound states moved by 0.06 eV on average (5% of the binding), and three were lower by 0.2 to 0.9 eV. 126 reactions' tops moved by 0.15 eV (13% of their mean distance from the gas's level): 12 were lower by 0.2 to 1.3 eV, and 14 higher by 0.2 to 1.0. So the fastest rate at 250 °C moved over a hundredfold on 17 of 75 faces. Both searches share their potentials and their rules for sites, and can miss the same path. These are calculated steps on ideal slabs, and no forecast of whether or where a film grows, even where the methods agree. A rule that we built on such steps called 22 of 50 published cases of selective deposition rightly (44%), where always saying “no selectivity” gets 25."], "members": [{"member": "bare Mo(110)", "r²SCAN+rVV10": -5.74, "rev-vdW-DF2": -5.04, "optB88-vdW": -5.42}, {"member": "bare W(110)", "r²SCAN+rVV10": -6.12, "rev-vdW-DF2": -5.27, "optB88-vdW": -5.3}]}, {"quantity": "the energy of the fastest reaction's top on the layer with one molecule missing, from the reactants, in eV", "methods_and_checks": ["Plane-wave PAW DFT on slabs in the DFT code. Learned potentials proposed the structures, r²SCAN+rVV10 converged them, and any other method is a single point on those. Energies have no zero-point terms. Each member has the fastest of its searched reactions, by transition-state theory at 250 °C and 10 Pa, so the sort can change along the series. A product can fall back until its by-product leaves, or until a further step uses it up, which is assumed to take a second. An H atom that splits off an arriving molecule on a metal is assumed not to return. The layer is one packing in a small periodic cell, on an ideal slab, and a missing molecule repeats in every cell. A real layer has a range of gaps, and boundaries and dirt, and can spread aside to make room. A co-reactant can also change it, as by hydrolysing a silane's remaining ligands. So these numbers don't say whether a real film grows. No barrier in a layer has been checked against a measurement. Forty cases on layers were searched again, from another seed and with twice the effort. In r²SCAN+rVV10, 76 bound states moved by 0.06 eV on average (5% of the binding), and three were lower by 0.2 to 0.9 eV. 126 reactions' tops moved by 0.15 eV (13% of their mean distance from the gas's level): 12 were lower by 0.2 to 1.3 eV, and 14 higher by 0.2 to 1.0. So the fastest rate at 250 °C moved over a hundredfold on 17 of 75 faces. Both searches share their potentials and their rules for sites, and can miss the same path. These are calculated steps on ideal slabs, and no forecast of whether or where a film grows, even where the methods agree. A rule that we built on such steps called 22 of 50 published cases of selective deposition rightly (44%), where always saying “no selectivity” gets 25."], "members": [{"member": "bare Mo(110)", "note": "MoO₂(acac)₂ → C₁₀H₁₃MoO₆* + H*, by C–H scission.", "r²SCAN+rVV10": -5.06, "rev-vdW-DF2": -4.37, "optB88-vdW": -4.63}, {"member": "bare W(110)", "note": "MoO₂(acac)₂ → C₁₀H₁₃MoO₆* + H*, by C–H scission.", "r²SCAN+rVV10": -5.64, "rev-vdW-DF2": -4.84, "optB88-vdW": -4.87}]}]}